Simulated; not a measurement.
{"reaction": "SiH(CH3)3 + SiCl2 → CH3Si(CH3)2SiHCl2", "what": "Insertion in the gas: SiCl2 inserts into the Si–H bond.", "about": "One reaction of two uncharged molecules in the gas. The first is a precursor for atomic layer or chemical vapour deposition, a fragment of one or the product of its earlier exchanges, and the other a co-reactant, etchant, by-product or radical that it may meet. Such reactions run where doses overlap, and are only analogues of those on a surface. The reaction was listed by rule, so the same pair may react faster in another way, and its molecules may never have been made. Each is taken as a monomer, though some, such as BH3 and many of Al's, dimerise. Formulas show which atoms are joined, and no multiple bonds.", "method": {"program": "PySCF 2.15.1, in Gaussian basis sets with density fitting. Elements beyond Kr have scalar-relativistic core potentials, and lighter ones no relativity.", "search": "The learned potential OrbMol-v2 searched each molecule's shapes, conformers and spins. It sought the path from random guesses with the bonds half made, and by drawing the free molecules together, and followed each saddle down on both sides. Isomers of one complex are taken to interconvert freely.", "structures": "The lowest few forms of each molecule and the lowest path's saddles were relaxed in ωB97X-D3(BJ), in def2-TZVP with def2-SVP on C and H. So were that path's intermediates, and the reactants' complex and the deepest one where the potential binds them by over 34 kJ/mol, in one whole spin. That functional also gave the harmonic vibrations (by finite differences), the dipoles, the Mayer bond orders and the Hirshfeld charges, whose free atoms are spherical, spin-restricted Hartree–Fock ones.", "energies": "Single points on those structures in def2-TZVPD, with no counterpoise correction. ωB97M-V is the main method, and each molecule has the spin that is lowest in it. Open shells are unrestricted, and so is a singlet saddle, pair's complex or molecule with a partly filled d shell, where ωB97X-D3(BJ) finds that lower. Those states were tested for stability only in that functional, from which the others start. The d⁰ molecules of Cr, Ru and Os were tested too, unless a doubt says otherwise, but are taken as open shells only where all four functionals prefer that by 8 kJ/mol or more, since exact exchange favours it. Other singlet molecules are restricted and untested. r²SCAN has no exact exchange, and usually puts barriers too low. Spin–orbit coupling is left out, but for the levels of free O, OH and halogen atoms, which are from separate first-order PBE0 runs in our DFT code.", "CCSD(T)": "On restricted Hartree–Fock orbitals with a frozen core, in def2-TZVPP, plus MP2's change on going to def2-QZVPP. It isn't extrapolated to a complete basis. Transition metals' outer s and p shells, and the d shells of Ga to Br and In to I, are correlated in these valence bases with no counterpoise correction, which overbinds their saddles and complexes (by up to 26 kJ/mol, or 39%, in a few tests in MP2).", "thermal_terms": "Ideal gases at 1 bar, of rigid rotors with unscaled harmonic vibrations, each in one conformer. The entropy of modes under about 100 cm⁻¹ is damped by Grimme's formula. All the methods share these terms.", "rates": "Transition-state theory from the free reactants over each saddle, with Eckart's tunnelling. That is in series with their meeting, as hard spheres 5 Å across, and with the products' parting, by detailed balance with such a meeting (or for a single product, with its falling apart at kT/h). They're forward rates, in the limit of high pressure, with any complex in a steady state. An error of 10 kJ/mol changes one eightfold at 300 °C. The shared entropies' error can be tenfold too, and isn't in the spread."}, "known_errors": ["Against measurements on small molecules, ωB97M-V missed three of our five marks. Its reaction enthalpies are off by 7 kJ/mol on average (8%) in 27 cases with no transition metal, which passed, and by 20 (24%) in 14 with one, which missed. Its 16 rates of abstraction are off threefold on average, which passed. Its 12 other rates are off twentyfold, and their changes between like cases by 106%, which missed. The worst are its only two of transition metals: Ti(NMe2)4 with NH3 is ten million times too slow, for no known reason, and Fe(CO)4 with H2, which changes spin, 20,000 times too fast. Its 20 activation energies are off by 7 kJ/mol (42%), which missed. In that order CCSD(T), which lacks that Ti case, is off by 6%, 16%, elevenfold, eightfold and 21%. Four more cases have no calculated rate. Nearly all the rates are of silanes and germanes, and none is of Mo, W, Ru, Rh or Ir, nor of an exchange between centres, a silylation, an addition to an oxo or a transfer of O.", "In 47 random cases with a rate, most of them small, a separate search from other random starts gave one over ten times higher in 1 (2%), by 300,000 times, and over ten times lower in 2.", "DFT refines only the potential's lowest saddle for a stage, unless that fails. "], "molecules": {"SiH(CH3)3": {"spin": "singlet", "reacting_bonds": ["Si–H 1.49 Å, order 0.94"], "charges_e": ["Si +0.36"], "dipole_D": 0.64, "symmetry_number": 3}, "SiCl2": {"spin": "singlet", "dipole_D": 0.89, "symmetry_number": 2}, "CH3Si(CH3)2SiHCl2": {"spin": "singlet", "reacting_bonds": ["Si–Si 2.32 Å, order 0.89", "Si–H 1.48 Å, order 0.94"], "charges_e": ["Si +0.29", "Si +0.24"], "dipole_D": 2.87, "symmetry_number": 1}}, "the_parted_bond_in_the_product": "Si–H 3.30 Å, order 0.00", "reaction_enthalpy_at_298_K_kJ_mol": {"ωB97M-V": -131.9, "PW6B95-D3(BJ)": -141.6, "PBE0-D3(BJ)": -160.3, "r²SCAN-D4": -157.3, "CCSD(T)": -142.8, "range": "28.4 kJ/mol, 19% of their mean size", "signs": "agree"}, "of_which_zero_point_kJ_mol": 6.4, "reaction_entropy_at_298_K_J_mol_K": -159.2, "ωB97M-V_reaction_free_energy_at_1_bar_kJ_mol": {"100 °C": -71.6, "200 °C": -54.6, "300 °C": -37.6, "400 °C": -20.7}, "paths": [{"whole_spin": "singlet", "tries": 128, "path": "The lowest found. A lower one may exist.", "stages": [{"saddle_between": "the reactants' complex and the product, by descents on the potential, whose saddle is like this one", "imaginary_mode_cm-1": "353i", "enthalpy_over_the_free_reactants_at_298_K_kJ_mol": {"ωB97M-V": 54.9, "PW6B95-D3(BJ)": 40.6, "PBE0-D3(BJ)": 25.6, "r²SCAN-D4": 25.4, "CCSD(T)": 51.8, "range": "29.5 kJ/mol, 74% of their mean size", "signs": "agree"}, "of_which_zero_point_kJ_mol": 2.5, "entropy_at_298_K_J_mol_K": -164.3, "parting": ["Si–H 1.82 Å, order 0.33"], "forming": ["Si–Si 2.39 Å, order 0.71", "Si–H 1.63 Å, order 0.59"], "charge_on_the_first_reactants_atoms_e": 0.16, "structure_Å": "C 0.00 0.00 0.00; H -0.17 0.79 0.75; H 0.46 0.47 -0.89; H 0.72 -0.72 0.42; Si -1.61 -0.82 -0.49; H -1.55 -1.44 1.22; C -2.67 0.50 -1.28; H -3.55 0.05 -1.76; H -2.08 1.06 -2.02; H -3.02 1.21 -0.52; C -1.29 -2.34 -1.51; H -0.91 -3.16 -0.89; H -0.53 -2.11 -2.28; H -2.21 -2.69 -2.02; Cl -2.87 -3.78 1.62; Si -3.14 -1.80 1.07; Cl -3.67 -0.76 2.79"}]}], "rates": {"°C": [100, 200, 300, 400], "log10_rate_constant_cm3_per_molecule_and_s": {"ωB97M-V": [-22.7, -21.0, -19.9, -19.0], "PW6B95-D3(BJ)": [-20.7, -19.4, -18.6, -17.9], "PBE0-D3(BJ)": [-18.6, -17.8, -17.2, -16.8], "r²SCAN-D4": [-18.6, -17.8, -17.2, -16.7], "CCSD(T)": [-22.3, -20.7, -19.6, -18.8], "range": [4.1, 3.2, 2.7, 2.3]}, "ωB97M-V_log10_chance_per_collision": [-13.3, -11.6, -10.5, -9.7], "ωB97M-V_limited_at_300_°C_by": "a saddle", "ωB97M-V_tunnelling_factor_at_the_highest_saddle": [1.1, 1.1, 1.0, 1.0]}, "doubts": ["A single product has to lose its energy in collisions, so at a reactor's low pressure the rate can be far lower, or the product may fall apart in another way."], "run_times": ["search over shapes, conformers and spins, with the learned potential OrbMol-v2, 3 runs (3 to 17 atoms): 10 to 32 s each on 4 vCPUs (AMD EPYC, Intel Xeon).", "ωB97X-D3(BJ) relaxations and vibrations, and single points in four functionals, in PySCF, 2 runs (3 to 14 atoms): 74 to 213 s each on 4 vCPUs (AMD EPYC).", "ωB97X-D3(BJ) relaxations and vibrations, and single points in four functionals, in PySCF (17 atoms): 620 s on 8 vCPUs (AMD EPYC).", "search for a reaction's path, with the learned potential OrbMol-v2, 2 runs (17 atoms): 390 to 485 s each on 16 vCPUs (AMD EPYC).", "ωB97X-D3(BJ) saddle search and vibrations, and single points in four functionals, in PySCF (17 atoms): 968 s on 8 vCPUs (AMD EPYC).", "CCSD(T) in a triple-zeta basis, and MP2 in that and a quadruple-zeta one, in PySCF, 2 runs (17 atoms): 2,285 to 2,746 s each on 16 vCPUs (AMD EPYC).", "CCSD(T) in a triple-zeta basis, and MP2 in that and a quadruple-zeta one, in PySCF (14 atoms): 525 s on 8 vCPUs (Intel Xeon).", "CCSD(T) in a triple-zeta basis, and MP2 in that and a quadruple-zeta one, in PySCF (3 atoms): 32 s on 4 vCPUs (AMD EPYC)."]}